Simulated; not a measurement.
{"material": "Pm-3m Cu₃Au(100) on I4/mmm CaO₂(001)", "family": "metals on semiconductors and insulators", "design": {"substrate": "CaO2", "film": "Cu3Au", "fit": 1}, "method": "One abrupt interface between two stoichiometric slabs in vacuum, at 0 K, with the film strained to the substrate. Indices are on the axes of each space group's standard setting. Each crystal was relaxed beforehand in r²SCAN+rVV10 in VASP. The learned potential PET-MAD ranked its faces and endings, and with D3 chose the arrangement, and but for magnetic metals and some other magnets set the film's thinning and inner displacements and each slab's far face, which DFT holds as they are. r²SCAN+rVV10 in our DFT code (PAW, 480 eV, dipole correction) relaxed up to 6 Å on each side of the interface, and the same atoms of each slab alone, for up to three pairs of endings. The values are those of the pair with the highest work of separation less the cost of its two cuts, which is the potential's less what the bare slabs gain in DFT. Band edges are those of the unstrained bulk crystals in HSE06, plus any spin–orbit shift from r²SCAN in VASP, lined up by the atoms' potentials in each slab's middle, and followed to the interface along any field there.", "check_against_measurements": {"summary": "The barriers were compared with published measurements on 249 pairs, whatever face was measured and with a pair's two barriers related by its measured gap, and were 0.45 eV off for electrons and 0.53 for holes (root mean square), with the largest misses on wide gaps. Their differences between two substrates under one metal beat predicting none, though for electrons only narrowly without the gaps of over 5 eV, but those between two metals on one substrate didn't: they were 0.44 eV off against 0.38, though 70% of those measured at 0.2 eV or more had the right sign. The works were compared with those of 62 pairs, mostly from liquid drops on ceramics or glass and then raised by 28% (the median by which the solid metals' calculated surface energies exceed their liquids' measured surface tensions), and were 0.76 J/m² too high on average, most of all on nitrides, SiC and diamond, and their differences were worse than predicting none (1.04 against 0.54 J/m²). The dipole is unchecked. Where two metals' barriers were calculated to differ by 0.65 eV or more, the measured difference was typically a third of that, so a ranking of metals is the calculation's, and may not hold in real contacts. The 25 electron barriers that were calculated at 0.6 eV or less, with 1.5 eV or more for holes, were 0.5 eV too low on average. About a fifth of the library was added after this comparison: most of its magnets, ordered alloys and semimetals, every crystal of over 24 atoms, and those with Pr, Nd or a noble gas. Eleven electron barriers with those metals, seven of them Cr's, were then 0.77 eV off, or 0.43 without Cr on BN, which was 2.2 eV too low. Three more were stopped unfinished.", "properties": {"electron barrier": {"bar": "missed, with an error in a change of substrate of 0.63 eV, against a bar of 0.40 and 1.31 for predicting no change", "least_change_taken_as_resolved": "0.65 eV"}, "hole barrier": {"bar": "missed, with an error in a change of substrate of 0.80 eV, against a bar of 0.40 and 1.71 for predicting no change", "least_change_taken_as_resolved": "0.8 eV"}}, "failed": {"a barrier's change between two metals on one substrate": "an error of 0.44 eV, against a bar of 0.40 and 0.38 for predicting no change", "work of separation": "an error in a change of 1.04 J/m², against a bar of 0.45 and 0.54 for predicting no change"}}, "known_limit": "Against measurements of liquid metals on crystals with a gap, this method's works of separation did worse than predicting no change. They are those of ideal, clean faces, and can be many times the measured ones, above all on diamond, SiC and nitrides. Our DFT code often warns that a k-mesh, which is shifted off Γ, lacks the crystal's symmetry. For 107 bulk crystals with that warning, the HSE06 gaps were within 0.1 eV of VASP's. Its effect on the slabs is untested.", "warnings": ["Nothing tests how far the two crystals would react in time, or whether this interface could be grown. Other faces, endings or oxygen contents can give very different values."], "caution": "Some of these results are doubtful; see the notes after them.", "substrate": {"formula": "CaO2", "space_group": "I4/mmm", "lattice_lengths_A": [3.273, 3.273, 6.634], "face": "(001)", "cells_in_the_ending": 1, "outer_planes_before_relaxing": "O, Ca at 0.8 Å, O at 1.5 Å", "on_the_relaxed_bare_face": "each element's outermost atom lies at a depth of 0.0 Å for O and 0.8 Å for Ca", "hse06_gap_eV": 5.11, "r2scan_rvv10_gap_without_spin_orbit_coupling_eV": 3.51, "spin_orbit_coupling_included": false, "bare_ionisation_energy_eV": 6.45, "bare_electron_affinity_eV": 1.34}, "film": {"formula": "Cu3Au", "space_group": "Pm-3m", "lattice_lengths_A": [3.726, 3.726, 3.726], "face": "(100)", "cells_in_the_ending": 1, "outer_planes_before_relaxing": "Cu₂, CuAu at 1.9 Å", "on_the_relaxed_bare_face": "each element's outermost atom lies at a depth of 0.0 Å for Cu and 1.9 Å for Au", "note": "The lattice lengths are the unstrained crystal's, and the bare levels the strained film's.", "bare_work_function_eV": 4.69}, "fit": "4 cells of Cu₃Au(100) on 5 of CaO₂(001), with [001] along [120], in 53.6 Å² and 154 atoms; the film is strained by −1.8% and −1.8% in the plane and +2.2% along its normal", "values": {"electron_barrier_eV": 3.25, "hole_barrier_eV": 1.86, "work_of_separation_J_per_m2": 3.21, "shortest_distance_across_A": 1.83, "interface_dipole_eV": 0.1}, "standard_errors": {}, "definitions": {"electron_barrier_eV": "The substrate's conduction edge less the Fermi level.", "hole_barrier_eV": "The Fermi level less the substrate's valence edge.", "work_of_separation_J_per_m2": "The energy to part the interface into two relaxed slabs, with the film still strained.", "shortest_distance_across_A": "The shortest distance between an atom of the substrate and one of the film.", "interface_dipole_eV": "How far joining raises the film's levels against the substrate's, from where a common vacuum level puts them."}, "search": ["the learned potential PET-MAD, with D3's dispersion, relaxed 32 placings of 2 pairs of endings, and has a work of separation of 3.42 J/m² for this one", "CaO₂ ends, before relaxing and in one cell of its face, in O, Ca at 0.8 Å, O at 1.5 Å", "Cu₃Au ends, before relaxing and in one cell of its face, in Cu₂, CuAu at 1.9 Å"], "other_endings": [], "bonding": "shortest distance across 1.83 Å (Cu–O, the film's atom first); contacts within 1.17 times their covalent radii and 0.7 Å of both atoms' shortest: Cu–O 26.1 per nm² at 1.83–2.06 Å", "structure": {"cell_A": [[3.273, 6.546, 0.0], [-6.546, 3.273, 0.0], [0.0, 0.0, 48.0]], "symbols": "O Ca O O Ca O O Ca O O Ca O O Ca O O Ca O O Ca O O Ca O O Ca O O Ca O O Ca O O Ca O O Ca O O Ca O O Ca O O Ca O O Ca O O Ca O O Ca O O Ca O O Ca O O Ca O O Ca O O Ca O O Ca O O Ca O O Ca O O Ca O O Ca O O Ca O Cu Au Cu Cu Cu Au Cu Cu Cu Au Cu Cu Cu Au Cu Cu Cu Au Cu Cu Cu Au Cu Cu Cu Au Cu Cu Cu Au Cu Cu Cu Au Cu Cu Cu Au Cu Cu Cu Au Cu Cu Cu Au Cu Cu Cu Au Cu Cu Cu Au Cu Cu Cu Au Cu Cu Cu Au Cu Cu", "substrate_atoms": 90, "positions_from_the_learned_potential_A": [[-3.28, 3.26, 7.12], [-1.64, 4.9, 7.94], [-3.27, 3.27, 8.63], [-1.65, 4.91, 10.48], [-3.28, 3.27, 11.25], [-1.64, 4.91, 11.98], [-3.27, 3.27, 13.8], [-1.64, 4.91, 14.55], [-3.27, 3.27, 15.3], [-1.64, 4.91, 17.11], [-3.27, 3.27, 17.86], [-1.64, 4.91, 18.62], [-3.27, 3.27, 20.43], [-1.64, 4.88, 21.0], [-3.18, 3.25, 21.92], [-1.58, 4.89, 24.47], [-3.27, 3.25, 24.32], [0.16, 5.92, 26.57], [-3.28, 6.54, 7.12], [-1.64, 8.18, 7.94], [-3.27, 6.54, 8.63], [-1.65, 8.19, 10.48], [-3.28, 6.55, 11.25], [-1.64, 8.18, 11.98], [-3.27, 6.55, 13.8], [-1.64, 8.18, 14.55], [-3.27, 6.55, 15.3], [-1.64, 8.18, 17.11], [-3.27, 6.55, 17.86], [-1.64, 8.18, 18.62], [-3.27, 6.55, 20.43], [-1.61, 8.16, 21.12], [-3.21, 6.5, 21.92], [-1.67, 8.15, 23.73], [-3.27, 6.49, 24.32], [-1.58, 8.21, 25.23], [-3.28, 9.81, 7.12], [-4.91, 4.9, 7.94], [-3.27, 9.81, 8.63], [-4.92, 4.91, 10.48], [3.26, 6.55, 11.25], [-4.91, 4.91, 11.98], [0.0, 0.0, 13.8], [-4.91, 4.91, 14.55], [0.0, 0.0, 15.3], [-4.91, 4.91, 17.11], [0.0, 0.0, 17.86], [-4.91, 4.91, 18.62], [0.0, 0.0, 20.43], [-4.88, 4.85, 21.46], [-3.27, 9.67, 21.92], [-4.89, 4.87, 23.89], [-6.53, 3.29, 24.34], [-0.21, 0.8, 26.59], [-0.0, 3.26, 7.12], [1.63, 4.9, 7.94], [-0.0, 3.27, 8.63], [1.62, 4.91, 10.48], [-0.01, 3.27, 11.25], [1.64, 4.91, 11.98], [0.0, 3.27, 13.8], [1.64, 4.91, 14.55], [0.0, 3.27, 15.3], [1.64, 4.91, 17.11], [0.0, 3.27, 17.86], [1.64, 4.91, 18.62], [0.0, 3.27, 20.43], [1.66, 4.88, 21.0], [0.05, 3.31, 21.9], [1.65, 4.87, 24.47], [0.01, 3.21, 24.11], [-3.99, 6.39, 26.55], [-0.0, 6.54, 7.12], [-1.64, 1.63, 7.94], [-0.0, 6.54, 8.63], [-1.65, 1.64, 10.48], [-0.01, 6.55, 11.25], [-1.64, 1.64, 11.98], [0.0, 6.55, 13.8], [-1.64, 1.64, 14.55], [0.0, 6.55, 15.3], [-1.64, 1.64, 17.11], [0.0, 6.55, 17.86], [-1.64, 1.64, 18.62], [0.0, 6.55, 20.43], [-1.62, 1.58, 21.46], [0.01, 6.39, 21.92], [-1.63, 1.62, 23.88], [0.03, 6.57, 24.31], [-2.62, 3.49, 26.6], [-0.08, 3.29, 40.74], [-2.53, 2.47, 40.88], [-1.71, 4.11, 38.97], [-0.9, 1.65, 38.97], [-0.08, 3.29, 37.08], [-2.53, 2.47, 37.07], [-1.71, 4.11, 35.19], [-0.9, 1.65, 35.19], [-0.08, 3.29, 33.28], [-2.53, 2.47, 33.28], [-1.71, 4.11, 31.4], [-0.88, 1.65, 31.41], [-0.08, 3.28, 29.52], [-2.47, 2.46, 29.52], [-1.32, 4.81, 26.53], [-1.45, 2.12, 26.87], [1.56, 6.56, 40.74], [-0.9, 5.74, 40.88], [-0.08, 7.38, 38.97], [0.74, 4.92, 38.97], [1.56, 6.56, 37.08], [-0.89, 5.75, 37.07], [-0.08, 7.38, 35.19], [0.74, 4.93, 35.19], [1.56, 6.56, 33.28], [-0.9, 5.75, 33.28], [-0.1, 7.37, 31.38], [0.73, 4.93, 31.39], [1.56, 6.57, 29.6], [-0.92, 5.66, 29.46], [-0.11, 7.34, 27.73], [1.47, 4.62, 26.51], [-3.35, 4.92, 40.74], [-5.81, 4.11, 40.88], [-4.99, 5.74, 38.97], [-4.17, 3.29, 38.97], [-3.35, 4.93, 37.08], [-5.8, 4.11, 37.07], [-4.99, 5.75, 35.19], [-4.17, 3.29, 35.19], [-3.35, 4.93, 33.28], [-5.8, 4.11, 33.28], [-4.98, 5.77, 31.39], [-4.16, 3.28, 31.4], [-3.35, 4.95, 29.58], [-5.77, 4.17, 29.53], [-5.34, 5.21, 26.87], [-4.09, 3.24, 27.72], [-1.71, 8.2, 40.74], [-4.17, 7.38, 40.88], [-3.35, 9.02, 38.97], [-2.53, 6.56, 38.97], [-1.71, 8.2, 37.08], [-4.17, 7.38, 37.07], [-3.35, 9.02, 35.19], [-2.53, 6.56, 35.19], [-1.71, 8.2, 33.28], [-4.17, 7.38, 33.28], [-3.34, 9.01, 31.39], [-2.54, 6.58, 31.37], [-1.71, 8.2, 29.52], [-4.25, 7.42, 29.45], [-3.29, 9.12, 27.71], [-2.54, 6.67, 27.69]], "relaxed_positions_A": [[-3.28, 3.26, 7.12], [-1.64, 4.9, 7.94], [-3.27, 3.27, 8.63], [-1.65, 4.91, 10.48], [-3.28, 3.27, 11.25], [-1.64, 4.91, 11.98], [-3.27, 3.27, 13.8], [-1.64, 4.91, 14.55], [-3.27, 3.27, 15.3], [-1.64, 4.91, 17.11], [-3.27, 3.27, 17.86], [-1.64, 4.91, 18.62], [-3.27, 3.27, 20.43], [-1.64, 4.89, 20.98], [-3.17, 3.28, 21.91], [-1.57, 4.9, 24.46], [-3.26, 3.26, 24.31], [0.18, 5.92, 26.56], [-3.28, 6.54, 7.12], [-1.64, 8.18, 7.94], [-3.27, 6.54, 8.63], [-1.65, 8.19, 10.48], [-3.28, 6.55, 11.25], [-1.64, 8.18, 11.98], [-3.27, 6.55, 13.8], [-1.64, 8.18, 14.55], [-3.27, 6.55, 15.3], [-1.64, 8.18, 17.11], [-3.27, 6.55, 17.86], [-1.64, 8.18, 18.62], [-3.27, 6.55, 20.43], [-1.6, 8.17, 21.14], [-3.2, 6.52, 21.91], [-1.65, 8.16, 23.7], [-3.26, 6.51, 24.3], [-1.58, 8.22, 25.21], [-3.28, 9.81, 7.12], [-4.91, 4.9, 7.94], [-3.27, 9.81, 8.63], [-4.92, 4.91, 10.48], [3.26, 6.55, 11.25], [-4.91, 4.91, 11.98], [0.0, 0.0, 13.8], [-4.91, 4.91, 14.55], [0.0, 0.0, 15.3], [-4.91, 4.91, 17.11], [0.0, 0.0, 17.86], [-4.91, 4.91, 18.62], [0.0, 0.0, 20.43], [-4.88, 4.87, 21.48], [-3.27, 9.69, 21.91], [-4.89, 4.89, 23.86], [-6.53, 3.29, 24.32], [-0.24, 0.77, 26.55], [-0.0, 3.26, 7.12], [1.63, 4.9, 7.94], [-0.0, 3.27, 8.63], [1.62, 4.91, 10.48], [-0.01, 3.27, 11.25], [1.64, 4.91, 11.98], [0.0, 3.27, 13.8], [1.64, 4.91, 14.55], [0.0, 3.27, 15.3], [1.64, 4.91, 17.11], [0.0, 3.27, 17.86], [1.64, 4.91, 18.62], [0.0, 3.27, 20.43], [1.66, 4.9, 20.98], [0.05, 3.34, 21.9], [1.66, 4.88, 24.44], [0.02, 3.23, 24.1], [-3.99, 6.35, 26.53], [-0.0, 6.54, 7.12], [-1.64, 1.63, 7.94], [-0.0, 6.54, 8.63], [-1.65, 1.64, 10.48], [-0.01, 6.55, 11.25], [-1.64, 1.64, 11.98], [0.0, 6.55, 13.8], [-1.64, 1.64, 14.55], [0.0, 6.55, 15.3], [-1.64, 1.64, 17.11], [0.0, 6.55, 17.86], [-1.64, 1.64, 18.62], [0.0, 6.55, 20.43], [-1.61, 1.59, 21.47], [0.01, 6.41, 21.91], [-1.62, 1.64, 23.86], [0.04, 6.57, 24.31], [-2.63, 3.5, 26.59], [-0.07, 3.29, 40.8], [-2.53, 2.48, 40.94], [-1.71, 4.11, 39.03], [-0.89, 1.66, 39.03], [-0.07, 3.3, 37.14], [-2.53, 2.48, 37.13], [-1.71, 4.12, 35.25], [-0.89, 1.66, 35.25], [-0.07, 3.3, 33.35], [-2.53, 2.48, 33.35], [-1.72, 4.11, 31.43], [-0.88, 1.65, 31.44], [-0.08, 3.28, 29.6], [-2.48, 2.45, 29.53], [-1.32, 4.82, 26.5], [-1.47, 2.12, 26.83], [1.56, 6.57, 40.8], [-0.89, 5.75, 40.94], [-0.07, 7.39, 39.03], [0.74, 4.93, 39.03], [1.56, 6.57, 37.14], [-0.89, 5.75, 37.13], [-0.07, 7.39, 35.25], [0.74, 4.93, 35.25], [1.56, 6.57, 33.35], [-0.89, 5.75, 33.35], [-0.09, 7.37, 31.42], [0.73, 4.94, 31.43], [1.56, 6.58, 29.62], [-0.92, 5.66, 29.48], [-0.11, 7.34, 27.73], [1.49, 4.61, 26.47], [-3.35, 4.93, 40.8], [-5.8, 4.11, 40.94], [-4.98, 5.75, 39.03], [-4.17, 3.29, 39.03], [-3.35, 4.93, 37.14], [-5.8, 4.12, 37.13], [-4.98, 5.75, 35.25], [-4.17, 3.3, 35.25], [-3.35, 4.93, 33.35], [-5.8, 4.12, 33.35], [-4.97, 5.77, 31.43], [-4.16, 3.29, 31.43], [-3.35, 4.95, 29.6], [-5.76, 4.17, 29.54], [-5.37, 5.18, 26.81], [-4.1, 3.25, 27.73], [-1.71, 8.2, 40.8], [-4.17, 7.39, 40.94], [-3.35, 9.02, 39.03], [-2.53, 6.57, 39.03], [-1.71, 8.21, 37.14], [-4.17, 7.39, 37.13], [-3.35, 9.02, 35.25], [-2.53, 6.57, 35.25], [-1.71, 8.21, 33.35], [-4.17, 7.39, 33.35], [-3.34, 9.02, 31.43], [-2.53, 6.58, 31.42], [-1.71, 8.19, 29.54], [-4.25, 7.43, 29.49], [-3.32, 9.13, 27.74], [-2.58, 6.64, 27.73]], "largest_force_eV_per_A": 0.039}, "notes_on_the_results": {"warnings": ["The joined cell has rearranged, moving an atom of O in CaO₂ by 2.5 Å and an atom of Cu in Cu₃Au by 1.4 Å, and another search could end elsewhere.", "The crystals have begun to react or mix, and the values include that. These atoms have lost at least half of their shortest bonds to their own crystal, and are bonded to the other: 6 O of CaO₂ (from O to Cu)."]}, "run_times": ["structure search with the learned potential PET-MAD and D3 (154 atoms): 452 s on 16 vCPUs (AMD EPYC).", "r²SCAN+rVV10 potentials and edges of a bulk crystal in our DFT code (3 atoms): 4 s on 16 vCPUs (AMD EPYC).", "HSE06 band edges of a bulk crystal in our DFT code (3 atoms): 6 s on 16 vCPUs (AMD EPYC).", "r²SCAN+rVV10 relaxation of a slab in our DFT code, 3 runs (64 to 154 atoms): 48 to 475 s each on 16 vCPUs (Intel Xeon).", "r²SCAN+rVV10 single point of a slab in our DFT code, 3 runs (64 to 154 atoms): 63 to 444 s each on 16 vCPUs (Intel Xeon)."]}